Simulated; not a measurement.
{"property": "nucleation of a metal on a surface: a small cluster, flat against heaped", "metal": "Ni", "atoms": 2, "substrate": "bare monoclinic HfO₂(-111)", "series": ["Ni clusters on bare monoclinic HfO₂(-111), by the number of atoms", "Clusters of 2 atoms on bare monoclinic HfO₂(-111), by the metal", "Clusters of 2 Ni atoms, by the substrate"], "slab": "The slab was cut from the bulk crystal, with 3 trilayers, of which the lowest is held. Its back is bare and relaxed. Its cell has 108 atoms.", "method": "Plane-wave PAW DFT, with a dipole correction, a 2×2 k-mesh and 0.03 eV of Gaussian smearing, from which the energies are extrapolated to none. r²SCAN+rVV10 (cutoff 570 eV) chose the structures. PBEsol (510 eV) and rev-vdW-DF2 (510 eV) relaxed those again wherever they give a value, with no wider search. All are on r²SCAN+rVV10's lattice. HSE06+D3(BJ) (510 eV) gives single points on r²SCAN+rVV10's structures. In the DFT code each final energy had a search for lower electronic states with collinear spins, which doesn't try every magnetic order. There is no spin–orbit, zero-point or thermal term, and no vibrations were calculated. The free atom is in each method's lowest state, which needn't be the real atom's.", "search": "The learned potentials PET-MAD-S v1.6.0 and PET-OMat-S v1.0.0 (with D3) and a third one relaxed 350 random, grown and altered starts, and any that split or came within 4.3 Å of its periodic image was dropped. r²SCAN+rVV10 at 450 eV on a 1×1 k-mesh shifted off Γ began to relax 18 of their low structures, and went on with 10, of which 2 had the full settings. A potential also chose some of the relaxations' steps, but every structure here ends on DFT's own forces (at most 0.06 eV/Å, or 0.08 in the other relaxed methods).", "definitions": "A cluster is heaped if an atom sits on top of others, or stands over 1.2 Å above one and clearly further from the slab, so an upright one counts. Any other is called flat, and can be tilted, puckered or even three-dimensional. Either may be a saddle. One under which a bond of the slab has parted counts apart, as reacted. Reactions, alloying and defects weren't searched for. But for their difference, the energies are of the lower of flat and heaped, and a positive binding is a gain.", "known_errors": "This method missed our own marks against measurements. In r²SCAN+rVV10, dimers' binding on metals had a median error of 47% (0.09 eV; always guessing the measured median gives 34%), too strong in 6 of 14, with the right sign in 10 of 11 changes over 0.1 eV. Lone atoms' binding, nearly all on metals, had a median error of 26% (0.53 eV; always guessing the measured median gives 15%), too strong in 21 of 26, with the right sign in 48 of 62 changes over 0.1 eV. Whether the flat cluster of six is the lower gave the observed wetting in 50 of 59 pairs, and wrongly said 'wets' in 9 and 'does not wet' in 0, while guessing that metals alone are wetted gets 50. No nitride, silica or passivated face was among these. A search of twice the effort from another seed, on 25 random pairs of this sort, ended over 0.1 eV lower for 8 of 129 structures and as much higher for 1 (by at most 1.2 eV, or 11% of that one's binding against free atoms). It found 6 forms that the first hadn't, and missed 3. With a denser mesh (and a metal one layer thicker) or a wider sheet, the binding per atom of 12 clusters of four against free atoms moved by at most 0.09 eV (2%). Heaped less flat moved by at most 0.11 eV (10% of its mean size), but for one case whose new search missed the lowest heap, by 2.0 eV.", "doubts": ["Some of these results are doubtful; see the notes after them."], "energies_eV": {"binding per atom, against lone adatoms": {"r²SCAN+rVV10": 0.74, "PBEsol": 0.87, "rev-vdW-DF2": 0.86, "HSE06+D3(BJ)": 0.62}, "binding of the last atom, against a lone adatom": {"r²SCAN+rVV10": 1.47, "PBEsol": 1.74, "rev-vdW-DF2": 1.72, "HSE06+D3(BJ)": 1.23}, "energy per atom over the bulk metal": {"r²SCAN+rVV10": 1.94, "PBEsol": 2.19, "rev-vdW-DF2": 2.02}, "binding per atom, against free atoms": {"r²SCAN+rVV10": 2.91, "PBEsol": 3.27, "rev-vdW-DF2": 2.85, "HSE06+D3(BJ)": 2.42}}, "agreement_on_the_sign": {"binding per atom, against lone adatoms": "all 4 methods agree"}, "forms_not_found": {"heaped": "Of the heaped structures that r²SCAN+rVV10 followed, 7 became flat."}, "structures_in_r²SCAN+rVV10": {"surface_cell_ang": [[11.87, 0.0], [-4.94, 11.03]], "flat": {"shape": "a line", "raised_atoms": 0, "distances_between_neighbours_ang": [2.33], "each_atom's_nearest_in_the_slab_ang": ["O 2.00, O 2.00", "O 1.97"], "heights_over_the_clean_slab's_highest_atom_but_H_ang": [0.44, 0.72], "largest_move_of_a_slab_atom_but_H_ang": 0.42, "bader_charge_e": 0.2, "atoms'_Hirshfeld_moments_muB": [1.0, 1.0], "moment_of_the_cell_muB": 2.0, "highest_filled_and_lowest_empty_level_on_the_mesh_from_the_vacuum_eV": [-4.61, -3.01], "binding_within_the_cluster_lifted_off_and_frozen_eV": 1.93, "binding_of_that_frozen_cluster_to_the_slab_eV": 3.89, "distance_to_its_periodic_image_ang": 10.2, "atoms_from_its_middle_ang": ["Ni 0.13 1.15 -0.14", "Ni -0.13 -1.15 0.14"], "nearest_slab_atoms_ang": ["O -0.67 -1.53 -1.72", "O 0.23 3.09 -0.58", "O 0.09 0.90 -2.12", "Hf 1.34 -0.92 -1.95", "Hf -1.90 0.26 -1.73", "Hf 1.45 2.50 -2.12", "O -0.37 -3.92 -0.56", "O -2.46 2.36 -1.13", "O -3.06 -1.32 -1.02", "Hf -1.96 -3.19 -1.51"]}}, "states_in_HSE06+D3(BJ)": {"flat": {"moment_of_the_cell_muB": 2.0, "highest_filled_and_lowest_empty_level_on_the_mesh_from_the_vacuum_eV": [-5.14, -2.41]}, "clean slab": {"band_edges_from_the_vacuum_on_a_2x2_mesh_through_Gamma_eV": [-7.52, -1.91]}}, "lone_adatom": {"binding_against_the_free_atom_eV": {"r²SCAN+rVV10": 2.17, "PBEsol": 2.4, "rev-vdW-DF2": 1.99, "HSE06+D3(BJ)": 1.81}, "in_r²SCAN+rVV10": {"each_atom's_nearest_in_the_slab_ang": ["O 1.93, O 2.07"], "heights_over_the_clean_slab's_highest_atom_but_H_ang": [0.66], "largest_move_of_a_slab_atom_but_H_ang": 0.18, "bader_charge_e": 0.13, "atoms'_Hirshfeld_moments_muB": [1.6], "moment_of_the_cell_muB": 2.0, "highest_filled_and_lowest_empty_level_on_the_mesh_from_the_vacuum_eV": [-4.44, -2.92]}}, "free_atom's_unpaired_electrons": {"r²SCAN+rVV10": 2.0, "PBEsol": 2.0, "rev-vdW-DF2": 2.0, "HSE06+D3(BJ)": 2.0}, "bulk_metal_cohesive_energy_eV": {"r²SCAN+rVV10": 4.85, "PBEsol": 5.46, "rev-vdW-DF2": 4.88}, "clean_slab_in_r²SCAN+rVV10": {"band_edges_from_the_vacuum_on_a_2x2_mesh_through_Gamma_eV": [-6.84, -2.35]}, "notes_on_the_results": {"doubts": ["With 1 Ni a reacted structure lies lower in r²SCAN+rVV10, so the intact ones that the energies use are only metastable.", "The program questioned the state or energy of the flat cluster in HSE06+D3(BJ) (dispersion_reference_change) and the free atom in rev-vdW-DF2 (unconfirmed_state)."]}, "run_times": ["relaxations with a learned potential, and not DFT, 5 runs (109 to 110 atoms): 1 to 11 s each on one shared H100.", "search for a cluster's structures on the learned potential PET-MAD-S v1.6.0, 2 runs (109 to 110 atoms): 335 to 793 s each on 8 vCPUs (AMD EPYC).", "search for a cluster's structures on the learned potential PET-OMat-S v1.0.0, 2 runs (109 to 110 atoms): 148 to 590 s each on 8 vCPUs (AMD EPYC, Intel Xeon).", "r²SCAN+rVV10 points of a first look at a cluster, in the DFT code, 11 runs (109 to 110 atoms): 146 to 576 s each on 8 vCPUs (AMD EPYC).", "r²SCAN+rVV10 points of a first look at a cluster (first steps chosen on PET-MAD-S v1.6.0, corrected to them), in the DFT code, 7 runs (109 to 110 atoms): 222 to 673 s each on 8 vCPUs (AMD EPYC, Intel Xeon).", "r²SCAN+rVV10 points of a first look at a cluster (first steps chosen on PET-OMat-S v1.0.0, corrected to them), in the DFT code, 11 runs (109 to 110 atoms): 181 to 1,354 s each on 8 vCPUs (AMD EPYC, Intel Xeon).", "r²SCAN+rVV10 points that relax a cluster (first steps chosen on PET-MAD-S v1.6.0, corrected to them), in the DFT code, 5 runs (109 to 110 atoms): 102 to 1,350 s each on 8 vCPUs (AMD EPYC).", "r²SCAN+rVV10 points that relax a cluster, in the DFT code, 5 runs (109 to 110 atoms): 89 to 417 s each on 8 vCPUs (AMD EPYC).", "r²SCAN+rVV10 points that relax a cluster (first steps chosen on PET-OMat-S v1.0.0, corrected to them), in the DFT code, 5 runs (109 to 110 atoms): 135 to 3,604 s each on 8 vCPUs (AMD EPYC, Intel Xeon).", "r²SCAN+rVV10 points that relax a cluster, with the search for lower states (first steps chosen on PET-MAD-S v1.6.0, corrected to them), in the DFT code (110 atoms): 4,299 s on 16 vCPUs (Intel Xeon).", "r²SCAN+rVV10 points that relax a cluster, with the search for lower states, in the DFT code, 3 runs (109 to 110 atoms): 1,806 to 4,083 s each on 16 vCPUs (AMD EPYC, Intel Xeon).", "PBEsol points that relax a cluster, with the search for lower states (first steps chosen on PET-MAD-S v1.6.0, corrected to them), in the DFT code (110 atoms): 977 s on 16 vCPUs (Intel Xeon 6975P-C).", "rev-vdW-DF2 points that relax a cluster, with the search for lower states (first steps chosen on PET-MAD-S v1.6.0, corrected to them), in the DFT code (110 atoms): 491 s on 16 vCPUs (AMD EPYC).", "HSE06+D3(BJ) single point, with no result as it ran out of memory, 2 runs: 4,329 to 5,051 s each on 32 vCPUs (Intel Xeon).", "HSE06+D3(BJ) single point of a cluster on its slab, with the search for lower states, in the DFT code, 2 runs (109 to 110 atoms): 2,282 to 4,472 s each on 60 vCPUs (Intel Xeon).", "r²SCAN+rVV10 single points of a cluster lifted off its slab, with the search for lower states, in the DFT code (2 atoms): 1,333 s on 8 vCPUs (Intel Xeon).", "r²SCAN+rVV10 relaxation of a clean slab (108 atoms): 353 s on 16 vCPUs (AMD EPYC).", "test of whether clusters break a slab's bonds, on the learned potential PET-MAD-S v1.6.0 (112 atoms): 318 s on 4 vCPUs (AMD EPYC).", "test of whether clusters break a slab's bonds, on the learned potential PET-OMat-S v1.0.0 (112 atoms): 204 s on 4 vCPUs (AMD EPYC).", "drawing of a cluster's random starts, 14 runs (109 to 114 atoms): 1 to 6 s each on 4 vCPUs (AMD EPYC, Intel Xeon).", "r²SCAN+rVV10 points that relax a cluster, with the search for lower states (first steps chosen on PET-OMat-S v1.0.0, corrected to them), in the DFT code (109 atoms): 1,409 s on 16 vCPUs (Intel Xeon).", "PBEsol relaxation of a clean slab, 2 runs (108 atoms): 50 to 159 s each on 16 vCPUs (AMD EPYC).", "PBEsol points that relax a cluster, with the search for lower states, in the DFT code (109 atoms): 906 s on 16 vCPUs (AMD EPYC).", "rev-vdW-DF2 relaxation of a clean slab, 2 runs (108 atoms): 60 to 187 s each on 16 vCPUs (AMD EPYC).", "rev-vdW-DF2 points that relax a cluster, with the search for lower states, in the DFT code (109 atoms): 817 s on 16 vCPUs (AMD EPYC).", "r²SCAN+rVV10 single point of a clean slab, with the search for lower states, in the DFT code (108 atoms): 292 s on 16 vCPUs (AMD EPYC).", "r²SCAN+rVV10 states of a free atom in the DFT code (1 atoms): 123 s on 8 vCPUs (AMD EPYC).", "r²SCAN+rVV10 relaxation of a bulk metal in the DFT code (1 atoms): 11 s on 8 vCPUs (AMD EPYC).", "r²SCAN+rVV10 single point of a clean slab, for its band edges, in the DFT code (108 atoms): 10 s on one H200.", "PBEsol single point of a clean slab, with the search for lower states, in the DFT code (108 atoms): 125 s on 16 vCPUs (AMD EPYC).", "PBEsol states of a free atom in the DFT code (1 atoms): 27 s on 8 vCPUs (AMD EPYC).", "PBEsol relaxation of a bulk metal in the DFT code (1 atoms): 9 s on 8 vCPUs (AMD EPYC).", "rev-vdW-DF2 single point of a clean slab, with the search for lower states, in the DFT code (108 atoms): 132 s on 16 vCPUs (AMD EPYC).", "rev-vdW-DF2 states of a free atom in the DFT code (1 atoms): 324 s on 8 vCPUs (AMD EPYC).", "rev-vdW-DF2 relaxation of a bulk metal in the DFT code (1 atoms): 10 s on 8 vCPUs (AMD EPYC).", "HSE06+D3(BJ) single point of a clean slab, with the search for lower states, in the DFT code (108 atoms): 84 s on one H200.", "HSE06+D3(BJ) states of a free atom in the DFT code (1 atoms): 253 s on 8 vCPUs (AMD EPYC).", "HSE06+D3(BJ) single point of a clean slab, for its band edges, in the DFT code (108 atoms): 15 s on one H200."]}